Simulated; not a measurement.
{"series": "Adsorption of the compounds MCl3 on Si(100)-(2×1), with one H on each dimer atom, beyond DFT", "what_changes": "the central atom M", "about": "These values are gathered from the members' own records, and the series may have further members that aren't given here. A pair of members is compared in the methods that have both. The methods disagree on it if two put it in opposite orders, each by more than any stated margin, and it's otherwise too close to tell if one is within that margin. Signs are counted likewise. A percentage is null where the mean size is within the margin. Agreement between methods doesn't show that they're right.", "quantities": [{"quantity": "adsorption energy, in eV", "methods_and_checks": ["Plane-wave PAW DFT, with one adsorbate in a periodic slab's cell. A learned potential proposed the poses, r²SCAN+rVV10 relaxed the best, and the other functionals took its lowest structure, which they relaxed again on metals and left as it was elsewhere, so another form may be lower in them. Each value is for the lowest structure found in which the adsorbate stays whole, counted from the clean slab and the free adsorbate, and is negative for binding. A member that reacted in every start, or in effect in its lowest structure, is missing. Reactions weren't searched for and no barrier was calculated, so a member with no remark on a lower product may be only metastable too. Members can also differ in their cell, as each one's coverage shows, and unlike surfaces in their slab's thickness and in how fully they're ended. The methods beyond DFT are single points on r²SCAN+rVV10's structures. The RPA takes the whole slab and PBEsol's orbitals, and rSE adds renormalised single excitations. A CCSD(T)-corrected value is RPA+rSE's on the slab, or failing that r²SCAN+rVV10's, plus CCSD(T)'s difference from it on a capped cluster."], "members": [{"member": "BCl3", "note": "0.8 per nm²; no bond to the surface; in r²SCAN+rVV10 its class is unchecked against measurements; in CCSD(T) its class is unchecked against measurements", "CCSD(T)-corrected": -0.28, "RPA+rSE": -0.27, "RPA": -0.21, "r²SCAN+rVV10": -0.26, "rev-vdW-DF2": -0.26, "RPBE-D3": -0.25, "HSE06-D3": -0.36, "ωB97M-V": -0.33}, {"member": "AlCl3", "note": "0.8 per nm²; Al bonded to the surface's H at 1.80 Å; counted from the monomer, though its vapour can be largely dimers; in r²SCAN+rVV10 its class is unchecked against measurements; in CCSD(T) its class is unchecked against measurements", "CCSD(T)-corrected": -0.74, "RPA+rSE": -0.77, "RPA": -0.61, "r²SCAN+rVV10": -0.74, "rev-vdW-DF2": -0.69, "RPBE-D3": -0.66, "HSE06-D3": -0.93, "ωB97M-V": -0.81}], "agreement": {"margin": 0.05, "all methods": {"on_each_member's_sign": {"agree": 2, "disagree": 0}, "on_each_pair's_order": {"agree": 1, "disagree": 0}}, "RPA+rSE against CCSD(T)-corrected": {"on_each_member's_sign": {"agree": 2, "disagree": 0}, "on_each_pair's_order": {"agree": 1, "disagree": 0}, "mean_difference": -0.01, "mean_absolute_difference_as_percent_of_the_mean_size": 3.9, "mean_absolute_difference_in_changes_between_members_as_percent_of_their_mean_size": 8.7}, "RPA against CCSD(T)-corrected": {"on_each_member's_sign": {"agree": 2, "disagree": 0}, "on_each_pair's_order": {"agree": 1, "disagree": 0}, "mean_difference": 0.1, "mean_absolute_difference_as_percent_of_the_mean_size": 19.6, "mean_absolute_difference_in_changes_between_members_as_percent_of_their_mean_size": 13.0}, "r²SCAN+rVV10 against CCSD(T)-corrected": {"on_each_member's_sign": {"agree": 2, "disagree": 0}, "on_each_pair's_order": {"agree": 1, "disagree": 0}, "mean_difference": 0.01, "mean_absolute_difference_as_percent_of_the_mean_size": 2.0, "mean_absolute_difference_in_changes_between_members_as_percent_of_their_mean_size": 4.3}, "rev-vdW-DF2 against CCSD(T)-corrected": {"on_each_member's_sign": {"agree": 2, "disagree": 0}, "on_each_pair's_order": {"agree": 1, "disagree": 0}, "mean_difference": 0.035, "mean_absolute_difference_as_percent_of_the_mean_size": 6.9, "mean_absolute_difference_in_changes_between_members_as_percent_of_their_mean_size": 6.5}, "RPBE-D3 against CCSD(T)-corrected": {"on_each_member's_sign": {"agree": 2, "disagree": 0}, "on_each_pair's_order": {"agree": 1, "disagree": 0}, "mean_difference": 0.055, "mean_absolute_difference_as_percent_of_the_mean_size": 10.8, "mean_absolute_difference_in_changes_between_members_as_percent_of_their_mean_size": 10.9}, "HSE06-D3 against CCSD(T)-corrected": {"on_each_member's_sign": {"agree": 2, "disagree": 0}, "on_each_pair's_order": {"agree": 1, "disagree": 0}, "mean_difference": -0.135, "mean_absolute_difference_as_percent_of_the_mean_size": 26.5, "mean_absolute_difference_in_changes_between_members_as_percent_of_their_mean_size": 23.9}, "ωB97M-V against CCSD(T)-corrected": {"on_each_member's_sign": {"agree": 2, "disagree": 0}, "on_each_pair's_order": {"agree": 1, "disagree": 0}, "mean_difference": -0.06, "mean_absolute_difference_as_percent_of_the_mean_size": 11.8, "mean_absolute_difference_in_changes_between_members_as_percent_of_their_mean_size": 4.3}}}]}